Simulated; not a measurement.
{"property": "migration barrier, by several methods", "host": "InP", "host_structure": "zinc-blende", "defect": "interstitial Na", "charge": 1, "unpaired_electrons": 0, "definition": "The highest point of the lowest path that was found on which the guest can travel without end in at least one direction, counted from the defect's lowest form (a form is a relaxed local minimum), at a fixed charge and spin. As for diffusion in equilibrium, the path needn't pass through that form, though a guest that starts there has to get out of it first. The guest may take a host atom's site while that atom stays beside it (within 3.3 Å for the lowest form, unless the path has a lower one, and about 4.7 Å on the way, or 0.3 Å more in the larger cell). It leaves out the energy to form the defect, and any trapping at others. That path is r²SCAN's, for travel in all three dimensions. Only this charge was tried. It needn't be the stable one at a given Fermi level.", "in_every_method": "The structures are r²SCAN's, in fixed supercells on the host's r²SCAN lattice, and the other methods' values are at those. A method shares the doubts of those that it builds on. There is no zero-point, thermal or spin–orbit term, and the two functionals have no added dispersion term. The values are for supercells with no spin polarisation, and a state with opposite moments on two parts of the defect can be lower. A charged cell has a uniform background, and no correction, which would nearly cancel in a barrier.", "check_against_measurements": "The measured barriers were of guests and vacancies, mostly in silicon, all under 2.1 eV, and none of a halogen. RPA+ and CCSD(T) came no nearer than r²SCAN. The search can miss a lower form or path, which no later method would mend, and a measured barrier can include trapping or be along a harder direction.", "methods": [{"method": "r²SCAN", "program": "dft", "how": "Plane-wave PAW DFT, on the host's r²SCAN lattice, with the supercell fixed and all atoms free. Forms were relaxed from many starts and joined by climbing-image elastic bands, in r²SCAN at 420 eV, in 64 sites with 2×2×2 k-points. The search then went on from its low forms and hops in 216 sites with one mean-value k-point. In all it took 44 relaxations and 10 bands in r²SCAN. r²SCAN's barrier is from single points on the deciding structures, at 520 eV with 2×2×2 k-points. Those runs were made earlier, and aren't among the times below.", "known_error": "It missed 20 measured barriers in covalent semiconductors by 0.11 eV on average (at worst 0.75 too low).", "barrier_eV": 0.9}, {"method": "HSE06", "program": "dft", "how": "r²SCAN's value, plus the change from r²SCAN to HSE06 in self-consistent single points, in 64 sites at 520 eV with 2×2×2 k-points.", "known_error": "It missed 20 measured barriers in covalent semiconductors by 0.14 eV on average (at worst 0.76 too low).", "barrier_eV": 0.91}, {"method": "RPA+ on r²SCAN's orbitals", "program": "dft", "how": "r²SCAN's value, plus the change from r²SCAN to exact exchange with random-phase correlation and a local short-range correction, evaluated once on r²SCAN's orbitals. That is for the whole cell of 64 sites at 500 eV, without the cores' correlation, at the one k-point (½, ½, 0).", "known_error": "It missed 19 measured barriers in covalent semiconductors by 0.11 eV on average (at worst 0.78 too low). Another k-point moved its change by up to 0.24 eV in a test with a small gap, and by 0.03 or less in four others.", "barrier_eV": 0.9, "each_run_with_its_scf": ["18.7 minutes on 32 vCPUs, with 20 GiB", "19.9 minutes on 32 vCPUs, with 20 GiB"]}, {"method": "RPA+ on HSE06's orbitals", "program": "dft", "how": "HSE06's value, plus the change from HSE06 to exact exchange with random-phase correlation and a local short-range correction, evaluated once on HSE06's orbitals. That is for the whole cell of 64 sites at 500 eV, without the cores' correlation, at the one k-point (½, ½, 0).", "known_error": "It missed 20 measured barriers in covalent semiconductors by 0.11 eV on average (at worst 0.77 too low). Other k-points moved its change by up to 0.05 eV in five hops in Si and Ge.", "barrier_eV": 0.9, "each_run_with_its_scf": ["27.0 minutes on 32 vCPUs, with 27 GiB", "23.5 minutes on 32 vCPUs, with 28 GiB"]}, {"method": "CCSD(T) embedded in RPA+", "program": "dft", "how": "The value in RPA+ on HSE06's orbitals, plus the change when coupled cluster with singles, doubles and perturbative triples replaces it for 70 electrons on and around 1 Na, 4 P and 3 In, in the same cell and at the same k-point. It keeps about 8 to 11 virtual natural orbitals for each occupied one, with an MP2 correction for more. The rest of the crystal stays in RPA+.", "known_error": "It missed 20 measured barriers in covalent semiconductors by 0.11 eV on average (at worst 0.73 too low). A larger region or more virtual orbitals moved it by up to 0.03 eV in five simple closed-shell hops.", "doubts": ["Some of these results are doubtful; see the notes after them."], "barrier_eV": 0.9, "each_run_with_its_scf_and_rpa": ["96.7 minutes on 60 vCPUs, with 56 GiB", "90.4 minutes on 60 vCPUs, with 56 GiB"], "notes_on_the_results": {"doubts": ["The region's orbitals weren't clearly set apart from the rest in both structures, so the two regions may not be alike."]}}], "warnings_in_those_runs": {"correlation_precision": "With these settings, the correlated method runs partly below double precision."}, "structures": {"about": "r²SCAN's places in the smaller cell, in Å, of the atoms near the change, at the minimum and then at the saddle, where like atoms are paired by nearness. The saddle needn't lie beside the minimum, so the arrows needn't show a single hop, and an atom's periodic image may be nearer to the guest than the place that is shown. A star marks CCSD(T)'s region.", "unit_cell_ang": [[5.907, 0.0, 0.0], [0.0, 5.907, 0.0], [0.0, 0.0, 5.907]], "supercell_ang": [[0.0, 0.0, 11.814], [11.814, 0.0, 0.0], [0.0, 11.814, 0.0]], "atoms": ["Na* 0.00 0.00 0.00 → -0.75 0.75 0.75", "P* 1.51 1.51 1.51 → 1.54 1.53 1.54", "P* -1.51 -1.52 1.50 → -1.54 -1.55 1.53", "P* -1.51 1.51 -1.52 → -1.54 1.53 -1.54", "P* 1.51 -1.51 -1.51 → 1.43 -1.44 -1.44", "In* 0.00 -0.01 3.05 → 0.11 -0.12 3.18", "In* -3.06 0.00 -0.01 → -3.19 -0.12 -0.12", "In* 0.00 3.05 0.00 → 0.11 3.18 -0.12", "In 3.05 0.00 0.00 → 2.96 0.02 0.02", "In 0.00 0.00 -3.06 → -0.03 0.02 -2.96", "In 0.00 -3.06 0.00 → -0.03 -2.97 0.02"]}, "run_times": ["r²SCAN single point, in the DFT code, 2 runs (65 atoms): 21 to 26 s each on 16 vCPUs (AMD EPYC).", "HSE06 single point, in the DFT code, 2 runs (65 atoms): 93 to 164 s each on 16 vCPUs (AMD EPYC).", "RPA+ single point on r²SCAN's orbitals, in the DFT code, 2 runs (65 atoms): 1,123 to 1,196 s each on 32 vCPUs (AMD EPYC).", "RPA+ single point on HSE06's orbitals, in the DFT code, 2 runs (65 atoms): 1,413 to 1,619 s each on 32 vCPUs (AMD EPYC).", "CCSD(T) within RPA+ single point on HSE06's orbitals, in the DFT code, with no result, 2 runs (65 atoms): 2,303 to 2,539 s each on 32 vCPUs (AMD EPYC).", "CCSD(T) within RPA+ single point on HSE06's orbitals, in the DFT code, 2 runs (65 atoms): 5,424 to 5,802 s each on 60 vCPUs (Intel Xeon)."]}